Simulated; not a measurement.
{"formula": "Fr2CdSe2", "space_group": "Ibam", "property": "relaxed structure and formation energy", "method": {"name": "r²SCAN+rVV10", "program": "dft", "known_error": "On compounds with a large volume per atom in our tests, it missed measured formation enthalpies by 0.06 eV per atom and volumes by 1.7% on average."}, "notes": ["A learned potential took the relaxation's first steps, and DFT finished it. No distortion of lower symmetry was looked for, except any that an order of spins or orbitals brings, so the crystal may be unstable against one.", "The values with spin–orbit coupling rest on a further run, with no atom moved. All the others leave it out.", "The hull is built from a list of measured and predicted phases of these elements, in the same method. Most of those were relaxed by a learned potential and then loosely by DFT, which in a few left the potential's cell as it was.", "Our list of phases has no other structure of this formula, so none was compared.", "Nearly all the compounds of Fr from which the hull is built are copies of like elements' compounds, so a missing competing phase is likelier than usual.", "Francium has no stable isotope, so this crystal is radioactive.", "The gap in r²SCAN+rVV10 is typically 20 to 30% too narrow, by our tests."], "values": {"formation_energy_eV_per_atom": -1.172, "energy_above_hull_meV_per_atom": 0, "band_gap_eV": 2.06, "gap_is_direct": false, "least_direct_gap_eV": 2.17, "density_g_per_cm3": 6.05, "volume_Å3_per_atom": 39.34, "magnetic_order": "none", "formation_energy_with_spin_orbit_eV_per_atom": -1.175, "band_gap_with_spin_orbit_eV": 1.99, "least_direct_gap_with_spin_orbit_eV": 2.03, "dimensions_of_bonding": 3, "is_polar": false, "nearest_neighbours_Å": {"Cd–Se": 2.69, "Fr–Se": 3.71}, "neighbours": {"Fr": "6 Se at 3.71 to 4.03 Å and 2 Cd at 3.78 Å", "Cd": "4 Se at 2.69 Å [CdSe₄ tetrahedron, angles 99 to 116°]", "Se": "2 Cd at 2.69 Å (81° apart) and 6 Fr at 3.71 to 4.03 Å"}, "shortest_distances_of_other_pairs_Å": {"Cd–Cd": 3.5}, "lowest_mixture_of_other_formulas": [{"formula": "Fr6CdSe4", "space_group": "P6_3mc", "share_of_atoms": 0.55, "formation_energy_eV_per_atom": -1.221, "structure_is_by_analogy": true}, {"formula": "Fr2Cd3Se4", "space_group": "Ibam", "share_of_atoms": 0.45, "formation_energy_eV_per_atom": -1.028, "structure_is_by_analogy": true}], "energy_above_that_mixture_meV_per_atom": -38}, "structure": {"cell": {"a": 7.643, "b": 14.714, "c": 6.996}, "sites": [["Fr", "8j", 0.1667, 0.3519, 0], ["Cd", "4a", 0, 0, 0.25], ["Se", "8j", 0.1856, 0.0997, 0]], "relaxed_in": "r²SCAN+rVV10", "before_relaxation": {"source": "a guess, made by putting other elements into another crystal's structure, with its cell estimated from like compounds, by learned potentials and a fit to DFT's volumes", "space_group": "Ibam", "cell": {"a": 7.749, "b": 14.7, "c": 7.149}, "sites": [["Fr", "8j", 0.1645, 0.3558, 0], ["Cd", "4a", 0, 0, 0.25], ["Se", "8j", 0.1854, 0.1024, 0]]}}, "notes_on_the_results": {"notes": ["Through its 4 Se, Cd shares edges with 2 Cd. That count leaves out Fr.", "The formation energy is relative to bcc Fr (a calculated form, as the solid has never been made), hcp Cd and trigonal Se.", "The relaxed crystal is itself among the listed phases, one built by analogy with a form of Cs₂CdSe₂.", "No moments survive from a start with parallel spins.", "The band gap is indirect, from a point near k = (0, 1, 0.25) to Γ. The least direct gap lies at Γ. Here k is in the reciprocal axes of the conventional cell."]}, "run_times": {"relaxation_and_ground_state": ["The learned potential PET-MAD, first guess at the structure, which DFT may not use (10 atoms): 5 s on 4 vCPUs (AMD EPYC).", "r²SCAN+rVV10 single point, 2 runs (10 atoms): 33 s (16 k-points) and 94 s (32 k-points, spin-polarised) on 4 vCPUs (Intel Xeon).", "r²SCAN+rVV10 relaxation (10 atoms, 32 k-points, 8 steps): 2.9 min on 4 vCPUs (Intel Xeon).", "r²SCAN+rVV10 relaxation (10 atoms, 96 k-points, 2 steps): 21 s on 16 vCPUs (Intel Xeon).", "r²SCAN+rVV10 single point with band energies, 2 runs (10 atoms, 32 k-points): 37 s (bands at 11 k-points) and 38 s (bands at 31 k-points) on 4 vCPUs (Intel Xeon).", "r²SCAN+rVV10+SOC single point with band energies (10 atoms, 16 k-points, bands at 10 k-points): 88 s on 16 vCPUs (Intel Xeon).", "Together these used 55 vCPU-minutes."]}}